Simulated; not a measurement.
{"formula": "Pd6SiAs2", "space_group": "P-62m", "property": "orbital make-up of the electronic states", "method": {"name": "r²SCAN, with Löwdin's projections of the states", "program": "our DFT code", "known_error": "In our tests on 61 crystals, our DFT code and VASP agreed within 0.05 eV on a centre and 1 point on a share nine times in ten, but another choice of orbitals often changes a share by 10 to 60% of itself, and typically moves a centre by 0.1 eV, or by 0.3 for an early metal's d and 0.7 for a metal's p."}, "notes": ["Our DFT code projects the states on free atoms' orbitals, made orthogonal by Löwdin's method, and our own script averages over energy, so counts and shares are approximate.", "A shell's centre is the mean energy of the middle 80% of its filled states, over all its element's atoms, and its marks are the means around their 10% and 90% points. Its count includes its share of the bonds, so a formally empty shell has one too.", "Energies are from the Fermi level, and states are counted down to −12 eV, or −17 for Si 3p, As 4s and As 4p. A shell may have gaps between its marks, so its centre is a mean and needn't be a level. Weight in a distant band can pull a mark far out, and the centre too.", "Densities of states are of both spins, and are converged to about 5%, except beside narrow peaks and in dips. Those at the Fermi level are averaged over about 0.1 eV, so beside a steep edge they take in its tail.", "The rest of the states lies in shells that aren't named, such as most elements' outer s, or in no orbital, as between the atoms. Most metals' empty p shells aren't projected on, so their neighbours' counts and shares take in part of that weight."], "structure": {"cell": {"a": 6.633, "c": 3.552}, "sites": [["Pd", "3f", 0.3867, 0, 0], ["Pd", "3g", 0.7438, 0, 0.5], ["Si", "1a", 0, 0, 0], ["As", "2d", "1/3", "2/3", 0.5]], "relaxed_in": "r²SCAN", "starting_structure": "a guess, made by putting other elements into another crystal's structure, and relaxing or resizing it with learned potentials"}, "values": {"filled_shells": {"Pd 4d": {"electrons_per_atom": 9.2, "centre_eV": -3.63, "lower_mark_eV": -5.9, "upper_mark_eV": -1.8}, "Si 3p": {"electrons_per_atom": 2.7, "centre_eV": -5.06, "lower_mark_eV": -7.0, "upper_mark_eV": -1.3}, "As 4s": {"electrons_per_atom": 1.7, "centre_eV": -11.85, "lower_mark_eV": -13.1, "upper_mark_eV": -3.3}, "As 4p": {"electrons_per_atom": 3.5, "centre_eV": -4.74, "lower_mark_eV": -6.9, "upper_mark_eV": -1.0}}, "states_at_the_fermi_level_per_eV_per_atom": 0.46, "mean_states_per_eV_per_atom_in_ranges_from_the_fermi_level": {"−1.5 to 0 eV": 0.35, "−0.3 to 0 eV": 0.34, "0 to 0.3 eV": 0.4, "0 to 1.5 eV": 0.39}, "shares_at_the_fermi_level_percent": {"Pd 4d": 48, "As 4p": 29, "As 4s": 7, "Si 3p": 5, "the rest": 10}, "states_at_the_fermi_level_per_eV_per_atom_of_its_element": {"Pd 4d": 0.33, "Si 3p": 0.21, "As 4s": 0.15, "As 4p": 0.6}}, "ground_state": {"method": "r²SCAN", "program": "our DFT code", "energy_above_hull_meV_per_atom": 0, "magnetic_order": "none"}, "notes_on_the_results": {"notes": ["Within 1.5 eV of the Fermi level the density of states, per eV and atom and averaged over about 0.1 eV, is highest (0.59) at the lower end of that range. Within 1.5 eV of the Fermi level it is lowest (0.19) at −0.50 eV."]}, "run_times": {"this_property": ["Our DFT code, r²SCAN single point with density of states (9 atoms, 360 k-points, 2,736-point k-mesh for the density of states): 25 s on 16 vCPUs (AMD EPYC)."]}}